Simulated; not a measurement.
{"series": "Adsorption of O2 on NHx-ended nitrides", "what_changes": "the nitride", "about": "These values are gathered from the members' own records, and the series may have further members that aren't given here. A pair of members is compared in the methods that have both. The methods disagree on it if two put it in opposite orders, each by more than any stated margin, and it's otherwise too close to tell if one is within that margin. Signs are counted likewise. A percentage is null where the mean size is within the margin. Agreement between methods doesn't show that they're right.", "quantities": [{"quantity": "adsorption energy, in eV", "methods_and_checks": ["Plane-wave PAW DFT, with one adsorbate in a periodic slab's cell. A learned potential proposed the poses, r²SCAN+rVV10 relaxed the best, and the other functionals took its lowest structure, which they relaxed again on metals and left as it was elsewhere, so another form may be lower in them. Each value is for the lowest structure found in which the adsorbate stays whole, counted from the clean slab and the free adsorbate, and is negative for binding. A member that reacted in every start, or in effect in its lowest structure, is missing. Reactions weren't searched for and no barrier was calculated, so a member with no remark on a lower product may be only metastable too. Members can also differ in their cell, as each one's coverage shows, and unlike surfaces in their slab's thickness and in how fully they're ended."], "members": [{"member": "β-Si₃N₄(0001) with 6.0 NH₂ and 6.0 NH per nm²", "note": "0.7 per nm²; no bond to the surface; its class is unchecked against measurements", "r²SCAN+rVV10": -0.13, "rev-vdW-DF2": -0.1, "RPBE-D3": -0.1, "HSE06-D3": -0.1, "ωB97M-V": -0.12}, {"member": "TiN(111), with a full layer of NH in the places of the next N", "note": "1.1 per nm²; O bonded to the surface's Ti at 1.84 Å, with 3 Ti–N bonds of the slab opened; its class is unchecked against measurements", "r²SCAN+rVV10": -1.85, "rev-vdW-DF2": -1.66, "vdW-DF2": -2.55, "RPBE": -1.55}, {"member": "GaN(0001), with NH₂ on three in four of the top Ga atoms and NH₃ on the rest", "note": "1.0 per nm²; no bond to the surface; its class is unchecked against measurements", "r²SCAN+rVV10": -0.13, "rev-vdW-DF2": -0.09, "RPBE-D3": -0.09, "HSE06-D3": -0.08, "ωB97M-V": -0.11}, {"member": "θ-TaN(0001), with a full layer of NH in the places of the next N", "note": "1.1 per nm²; hydrogen-bonded; counted from a magnetic state of the clean slab, 0.06 eV below its first in r²SCAN+rVV10; its class is unchecked against measurements; its own record has a doubt", "r²SCAN+rVV10": -0.34, "rev-vdW-DF2": -0.4, "vdW-DF2": -0.47}], "agreement": {"margin": 0.05, "all methods": {"on_each_member's_sign": {"agree": 4, "disagree": 0}, "on_each_pair's_order": {"agree": 5, "disagree": 0, "too_close_to_tell": 1}}, "rev-vdW-DF2 against r²SCAN+rVV10": {"on_each_member's_sign": {"agree": 4, "disagree": 0}, "on_each_pair's_order": {"agree": 5, "disagree": 0, "too_close_to_tell": 1}, "mean_difference": 0.05, "mean_absolute_difference_as_percent_of_the_mean_size": 13.1, "mean_absolute_difference_in_changes_between_members_as_percent_of_their_mean_size": 14.2}, "RPBE-D3 against r²SCAN+rVV10": {"on_each_member's_sign": {"agree": 2, "disagree": 0}, "on_each_pair's_order": {"agree": 0, "disagree": 0, "too_close_to_tell": 1}, "mean_difference": 0.035, "mean_absolute_difference_as_percent_of_the_mean_size": 26.9, "mean_absolute_difference_in_changes_between_members_as_percent_of_their_mean_size": null}, "HSE06-D3 against r²SCAN+rVV10": {"on_each_member's_sign": {"agree": 2, "disagree": 0}, "on_each_pair's_order": {"agree": 0, "disagree": 0, "too_close_to_tell": 1}, "mean_difference": 0.04, "mean_absolute_difference_as_percent_of_the_mean_size": 30.8, "mean_absolute_difference_in_changes_between_members_as_percent_of_their_mean_size": null}, "ωB97M-V against r²SCAN+rVV10": {"on_each_member's_sign": {"agree": 2, "disagree": 0}, "on_each_pair's_order": {"agree": 0, "disagree": 0, "too_close_to_tell": 1}, "mean_difference": 0.015, "mean_absolute_difference_as_percent_of_the_mean_size": 11.5, "mean_absolute_difference_in_changes_between_members_as_percent_of_their_mean_size": null}, "vdW-DF2 against r²SCAN+rVV10": {"on_each_member's_sign": {"agree": 2, "disagree": 0}, "on_each_pair's_order": {"agree": 1, "disagree": 0}, "mean_difference": -0.415, "mean_absolute_difference_as_percent_of_the_mean_size": 37.9, "mean_absolute_difference_in_changes_between_members_as_percent_of_their_mean_size": 37.7}}}]}